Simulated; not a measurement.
{"material": "Pnma SrY₂O₄(001) on I4/mmm Ca₄Bi₂O(001)", "family": "junctions of semiconductors and insulators", "design": {"substrate": "Ca4Bi2O", "film": "SrY2O4", "fit": 1}, "method": "One abrupt interface between two stoichiometric slabs in vacuum, at 0 K, with the film strained to the substrate. Indices are on the axes of each space group's standard setting. Each crystal was relaxed beforehand in r²SCAN+rVV10 in VASP. The learned potential PET-MAD ranked its faces and endings, and with D3 chose the arrangement, and but for magnetic metals and some other magnets set the film's thinning and inner displacements and each slab's far face, which DFT holds as they are. r²SCAN+rVV10 in our DFT code (PAW, 480 eV, dipole correction) relaxed up to 6 Å on each side of the interface, and the same atoms of each slab alone, for up to three pairs of endings. The values are those of the pair with the highest work of separation less the cost of its two cuts, which is the potential's less what the bare slabs gain in DFT. Band edges are those of the unstrained bulk crystals in HSE06, plus any spin–orbit shift from r²SCAN in VASP, lined up by the atoms' potentials in each slab's middle, and followed to the interface along any field there.", "check_against_measurements": {"summary": "The valence offsets were compared with published measurements on 103 pairs, whatever face was measured, and the conduction offsets on 40, many of them derived from measured gaps. They were 0.91 and 0.93 eV off (root mean square). Half of the valence offsets were within 0.38 eV, but 19 missed by over 1 eV, and the worst by 3.9 eV. Sorted afterwards, those with a face that is said to be made neutral by a partly filled plane, or with a warning of a field, did no better than predicting no change, and those with a gap of over 6 eV were about 1.2 eV off. The work and the dipole are unchecked. About a fifth of the library was added after this comparison: most of its magnets, ordered alloys and semimetals, every crystal of over 24 atoms, and those with Pr, Nd or a noble gas.", "properties": {"valence offset": {"bar": "missed, with a mean error in a change of 0.92 eV, against a bar of 0.35 and 1.76 for predicting no change", "least_change_taken_as_resolved": "0.95 eV"}, "conduction offset": {"bar": "missed, with a mean error in a change of 0.70 eV, against a bar of 0.35 and 1.42 for predicting no change", "least_change_taken_as_resolved": "0.95 eV"}}}, "known_limit": "Our DFT code often warns that a k-mesh, which is shifted off Γ, lacks the crystal's symmetry. For 107 bulk crystals with that warning, the HSE06 gaps were within 0.1 eV of VASP's. Its effect on the slabs is untested.", "warnings": ["Only those faces of SrY₂O₄ that have small cells were tried, so it may have one of lower energy.", "Nothing tests how far the two crystals would react in time, or whether this interface could be grown. Other faces, endings or oxygen contents can give very different values."], "substrate": {"formula": "Ca4Bi2O", "space_group": "I4/mmm", "lattice_lengths_A": [4.722, 4.722, 16.466], "face": "(001)", "cells_in_the_ending": 1, "outer_planes_before_relaxing": "Ca, Bi at 0.4 Å, Ca₂O at 2.7 Å", "on_the_relaxed_bare_face": "each element's outermost atom lies at a depth of 0.0 Å for Ca, 0.2 Å for Bi and 2.5 Å for O", "hse06_gap_eV": 0.92, "r2scan_rvv10_gap_without_spin_orbit_coupling_eV": 1.15, "spin_orbit_coupling_included": true, "bare_ionisation_energy_eV": 3.52, "bare_electron_affinity_eV": 2.6}, "film": {"formula": "SrY2O4", "space_group": "Pnma", "lattice_lengths_A": [10.03, 3.404, 11.889], "face": "(001)", "cells_in_the_ending": 1, "outer_planes_before_relaxing": "O, O at 0.5 Å, Sr at 0.8 Å, Y₂ at 1.3 Å", "on_the_relaxed_bare_face": "each element's outermost atom lies at a depth of 0.0 Å for O, 0.8 Å for Sr and 1.0 Å for Y", "note": "The lattice lengths are the unstrained crystal's, and the bare levels the strained film's.", "hse06_gap_eV": 5.3, "r2scan_rvv10_gap_without_spin_orbit_coupling_eV": 4.25, "spin_orbit_coupling_included": true, "bare_ionisation_energy_eV": 6.45, "bare_electron_affinity_eV": 1.15}, "fit": "2 cells of SrY₂O₄(001) on 3 of Ca₄Bi₂O(001), with [010] along [1-10], in 66.9 Å² and 175 atoms; the film is strained by −0.1% and −1.9% in the plane and +0.8% along its normal", "values": {"valence_offset_eV": -3.75, "conduction_offset_eV": 0.63, "work_of_separation_J_per_m2": 0.95, "shortest_distance_across_A": 2.34, "interface_dipole_eV": -0.83, "alignment": "straddling (type I), with the lower conduction edge in Ca₄Bi₂O and the higher valence edge in Ca₄Bi₂O"}, "standard_errors": {}, "definitions": {"valence_offset_eV": "The film's valence edge less the substrate's.", "conduction_offset_eV": "The film's conduction edge less the substrate's.", "work_of_separation_J_per_m2": "The energy to part the interface into two relaxed slabs, with the film still strained.", "shortest_distance_across_A": "The shortest distance between an atom of the substrate and one of the film.", "interface_dipole_eV": "How far joining raises the film's levels against the substrate's, from where a common vacuum level puts them."}, "search": ["the learned potential PET-MAD, with D3's dispersion, relaxed 32 placings, and has a work of separation of 1.08 J/m² for this one", "Ca₄Bi₂O ends, before relaxing and in one cell of its face, in Ca, Bi at 0.4 Å, Ca₂O at 2.7 Å", "SrY₂O₄ ends, before relaxing and in one cell of its face, in O, O at 0.5 Å, Sr at 0.8 Å, Y₂ at 1.3 Å"], "other_endings": [], "bonding": "shortest distance across 2.34 Å (O–Ca, the film's atom first); contacts within 1.17 times their covalent radii and 0.7 Å of both atoms' shortest: O–Ca 6.0 per nm² at 2.34–2.56 Å, Sr–Bi 3.0 per nm² at 3.64 Å, Y–Bi 4.5 per nm² at 3.78–3.92 Å", "structure": {"cell_A": [[4.722, 4.722, 0.0], [-9.444, 4.722, 0.0], [0.0, 0.0, 60.48]], "symbols": "Ca Bi Ca Ca O Bi Ca Ca Bi Ca Ca O Bi Ca Ca Bi Ca Ca O Bi Ca Ca Bi Ca Ca O Bi Ca Ca Bi Ca Ca O Bi Ca Ca Bi Ca Ca O Bi Ca Ca Bi Ca Ca O Bi Ca Ca Bi Ca Ca O Bi Ca Ca Bi Ca Ca O Bi Ca O O Sr Y Y O O O O Y Y Sr O O O O Sr Y Y O O O O Y Y Sr O O O O Sr Y Y O O O O Y Y Sr O O O O Sr Y Y O O O O Y Y Sr O O O O Sr Y Y O O O O Y Y Sr O O O O Sr Y Y O O O O Y Y Sr O O O O Sr Y Y O O O O Y Y Sr O O O O Sr Y Y O O O O Y Y Sr O O", "substrate_atoms": 63, "positions_from_the_learned_potential_A": [[-4.72, 4.72, 7.02], [-2.37, 7.08, 7.17], [-2.36, 4.72, 9.55], [-4.72, 7.08, 9.55], [-4.72, 4.72, 9.49], [-2.36, 7.08, 11.87], [-4.72, 4.72, 12.24], [-2.36, 7.08, 15.1], [-4.72, 4.72, 15.47], [-4.72, 7.08, 17.79], [-2.36, 4.72, 17.79], [-2.36, 7.08, 17.79], [-4.72, 4.72, 20.1], [-2.36, 7.08, 20.47], [-4.72, 4.72, 23.33], [-2.36, 7.08, 23.7], [-2.36, 4.72, 26.01], [-4.74, 7.11, 25.98], [-4.72, 4.72, 26.06], [-2.27, 7.0, 28.41], [-4.78, 4.78, 28.65], [4.72, 4.72, 7.02], [2.36, 2.36, 7.17], [-7.09, 4.72, 9.55], [-0.0, 2.36, 9.55], [-4.72, 9.44, 9.49], [2.36, 2.36, 11.87], [0.0, 0.0, 12.24], [2.36, 2.36, 15.1], [0.0, 0.0, 15.47], [-0.0, 2.36, 17.79], [-7.08, 4.72, 17.79], [2.36, 2.36, 17.79], [0.0, 0.0, 20.1], [2.36, 2.36, 20.47], [0.0, 0.0, 23.33], [2.36, 2.36, 23.7], [-7.11, 4.74, 25.98], [0.0, 2.33, 26.0], [-4.71, 9.43, 25.77], [2.3, 2.43, 28.2], [-4.47, 9.2, 28.96], [-0.0, 4.72, 7.02], [-2.37, 2.36, 7.17], [2.36, 4.72, 9.55], [-0.0, 7.08, 9.55], [-0.0, 4.72, 9.49], [-2.36, 2.36, 11.87], [-0.0, 4.72, 12.24], [-2.36, 2.36, 15.1], [-0.0, 4.72, 15.47], [-0.0, 7.08, 17.79], [2.36, 4.72, 17.79], [-2.36, 2.36, 17.79], [-0.0, 4.72, 20.1], [-2.36, 2.36, 20.47], [-0.0, 4.72, 23.33], [-2.36, 2.36, 23.7], [2.39, 4.72, 26.0], [-4.72, 2.36, 26.01], [-0.01, 4.73, 26.05], [-2.35, 2.35, 28.53], [-0.03, 4.75, 28.59], [0.29, 6.8, 53.46], [1.32, 3.4, 52.9], [-3.62, 5.98, 52.69], [3.34, 3.75, 52.28], [-0.21, 4.94, 52.52], [-6.11, 6.11, 52.18], [-4.09, 4.08, 51.17], [1.36, 5.72, 50.82], [3.51, 3.57, 50.12], [-2.41, 4.77, 49.74], [-6.02, 6.01, 49.72], [1.02, 3.7, 49.32], [-3.92, 6.28, 48.92], [-3.12, 3.11, 48.48], [-6.66, 6.65, 47.67], [2.01, 5.08, 47.19], [-4.82, 4.82, 46.88], [-0.12, 4.84, 46.42], [3.5, 3.59, 46.4], [-2.39, 4.76, 46.0], [-4.5, 6.85, 45.31], [1.97, 2.77, 44.85], [-0.14, 4.86, 44.15], [-6.03, 6.03, 43.76], [-2.41, 4.77, 43.74], [2.3, 4.8, 43.28], [-4.54, 4.54, 42.97], [-5.32, 7.69, 42.49], [0.58, 6.51, 41.68], [1.36, 3.36, 41.2], [-3.61, 5.97, 40.89], [3.5, 3.59, 40.43], [-0.13, 4.85, 40.41], [-6.04, 6.04, 40.01], [-3.93, 3.94, 39.32], [1.41, 5.67, 38.86], [3.51, 3.58, 38.16], [-2.4, 4.77, 37.77], [-6.03, 6.02, 37.75], [1.08, 3.64, 37.29], [-3.89, 6.26, 36.98], [-3.12, 3.11, 36.5], [-6.73, 6.74, 35.77], [1.97, 5.1, 35.27], [-4.83, 4.84, 34.88], [-0.13, 4.85, 34.56], [3.46, 3.61, 34.51], [-2.29, 4.69, 33.89], [-4.68, 6.85, 33.43], [1.8, 2.93, 32.9], [-0.19, 4.92, 31.08], [-6.13, 6.13, 31.73], [-2.45, 4.81, 31.62], [2.35, 4.78, 31.36], [-4.6, 4.6, 30.98], [-5.35, 7.99, 30.76], [-2.08, 4.44, 53.46], [-1.04, 1.04, 52.9], [-5.98, 3.62, 52.69], [0.97, 1.39, 52.28], [-2.57, 2.58, 52.52], [-3.75, 8.47, 52.18], [-1.72, 6.45, 51.17], [-1.0, 3.36, 50.82], [1.15, 1.21, 50.12], [-4.77, 2.41, 49.74], [-3.66, 8.38, 49.72], [-1.34, 1.34, 49.32], [-6.28, 3.92, 48.92], [-0.76, 5.48, 48.48], [-4.3, 9.01, 47.67], [-0.35, 2.72, 47.19], [-2.46, 7.18, 46.88], [-2.48, 2.48, 46.42], [1.14, 1.22, 46.4], [-4.75, 2.4, 46.0], [-6.86, 4.49, 45.31], [-0.39, 0.4, 44.85], [-2.5, 2.5, 44.15], [-3.67, 8.39, 43.76], [-4.77, 2.41, 43.74], [-0.06, 2.44, 43.28], [-2.18, 6.9, 42.97], [-7.68, 5.33, 42.49], [-1.78, 4.14, 41.68], [-1.0, 1.0, 41.2], [-5.97, 3.61, 40.89], [1.13, 1.23, 40.43], [-2.49, 2.49, 40.41], [-3.68, 8.4, 40.01], [-1.57, 6.31, 39.32], [-0.95, 3.31, 38.86], [1.15, 1.22, 38.16], [-4.76, 2.4, 37.77], [-3.66, 8.39, 37.75], [-1.28, 1.28, 37.29], [-6.25, 3.9, 36.98], [-0.76, 5.48, 36.5], [-4.3, 9.02, 35.7], [-0.38, 2.75, 35.27], [-2.45, 7.17, 34.76], [-2.46, 2.46, 34.38], [1.11, 1.27, 34.51], [0.03, 7.01, 33.89], [-6.85, 4.68, 33.43], [-0.51, 0.52, 33.05], [-2.53, 2.53, 32.06], [-3.67, 8.4, 32.03], [-4.81, 2.46, 31.62], [-0.05, 2.37, 31.36], [-2.15, 6.87, 32.03], [-7.99, 5.35, 30.76]], "relaxed_positions_A": [[-4.72, 4.72, 7.02], [-2.37, 7.08, 7.17], [-2.36, 4.72, 9.55], [-4.72, 7.08, 9.55], [-4.72, 4.72, 9.49], [-2.36, 7.08, 11.87], [-4.72, 4.72, 12.24], [-2.36, 7.08, 15.1], [-4.72, 4.72, 15.47], [-4.72, 7.08, 17.79], [-2.36, 4.72, 17.79], [-2.36, 7.08, 17.79], [-4.72, 4.72, 20.1], [-2.36, 7.08, 20.47], [-4.72, 4.72, 23.33], [-2.36, 7.08, 23.7], [-2.36, 4.72, 26.01], [-4.73, 7.1, 25.99], [-4.71, 4.71, 26.08], [-2.29, 7.01, 28.39], [-4.77, 4.77, 28.66], [4.72, 4.72, 7.02], [2.36, 2.36, 7.17], [-7.09, 4.72, 9.55], [-0.0, 2.36, 9.55], [-4.72, 9.44, 9.49], [2.36, 2.36, 11.87], [0.0, 0.0, 12.24], [2.36, 2.36, 15.1], [0.0, 0.0, 15.47], [0.0, 2.36, 17.79], [-7.08, 4.72, 17.79], [2.36, 2.36, 17.79], [0.0, 0.0, 20.1], [2.36, 2.36, 20.47], [0.0, 0.0, 23.33], [2.36, 2.36, 23.7], [-7.1, 4.73, 25.99], [0.01, 2.33, 26.01], [-4.71, 9.43, 25.8], [2.31, 2.42, 28.22], [-4.48, 9.2, 28.97], [-0.0, 4.72, 7.02], [-2.37, 2.36, 7.17], [2.36, 4.72, 9.55], [-0.0, 7.08, 9.55], [-0.0, 4.72, 9.49], [-2.36, 2.36, 11.87], [0.0, 4.72, 12.24], [-2.36, 2.36, 15.1], [0.0, 4.72, 15.47], [0.0, 7.08, 17.79], [2.36, 4.72, 17.79], [-2.36, 2.36, 17.79], [0.0, 4.72, 20.1], [-2.36, 2.36, 20.47], [0.0, 4.72, 23.33], [-2.36, 2.36, 23.7], [2.39, 4.72, 26.01], [-4.72, 2.36, 26.01], [-0.01, 4.73, 26.07], [-2.33, 2.33, 28.52], [-0.03, 4.76, 28.59], [0.27, 6.81, 53.47], [1.31, 3.41, 52.91], [-3.63, 5.99, 52.7], [3.32, 3.76, 52.29], [-0.22, 4.95, 52.53], [-6.12, 6.12, 52.19], [-4.1, 4.1, 51.18], [1.35, 5.74, 50.83], [3.5, 3.58, 50.13], [-2.42, 4.78, 49.75], [-6.03, 6.03, 49.74], [1.01, 3.71, 49.33], [-3.93, 6.29, 48.93], [-3.13, 3.13, 48.49], [-6.67, 6.66, 47.68], [2.0, 5.09, 47.2], [-4.84, 4.83, 46.89], [-0.13, 4.86, 46.43], [3.49, 3.6, 46.41], [-2.4, 4.77, 46.01], [-4.51, 6.86, 45.32], [1.96, 2.78, 44.86], [-0.15, 4.87, 44.16], [-6.04, 6.04, 43.77], [-2.42, 4.78, 43.75], [2.28, 4.81, 43.29], [-4.55, 4.55, 42.98], [-5.33, 7.7, 42.5], [0.57, 6.52, 41.69], [1.35, 3.37, 41.21], [-3.62, 5.98, 40.9], [3.48, 3.6, 40.44], [-0.14, 4.86, 40.42], [-6.05, 6.05, 40.02], [-3.95, 3.96, 39.33], [1.4, 5.68, 38.87], [3.5, 3.59, 38.17], [-2.41, 4.78, 37.78], [-6.04, 6.04, 37.76], [1.07, 3.65, 37.3], [-3.9, 6.27, 36.99], [-3.13, 3.13, 36.51], [-6.75, 6.75, 35.79], [1.96, 5.11, 35.29], [-4.85, 4.85, 34.89], [-0.14, 4.86, 34.56], [3.45, 3.62, 34.51], [-2.31, 4.7, 33.91], [-4.69, 6.87, 33.45], [1.79, 2.93, 32.93], [-0.2, 4.93, 31.14], [-6.14, 6.15, 31.73], [-2.47, 4.82, 31.64], [2.34, 4.8, 31.38], [-4.61, 4.61, 30.99], [-5.37, 8.01, 30.77], [-2.09, 4.45, 53.47], [-1.05, 1.05, 52.91], [-5.99, 3.63, 52.7], [0.96, 1.4, 52.29], [-2.58, 2.59, 52.53], [-3.76, 8.48, 52.19], [-1.74, 6.46, 51.18], [-1.01, 3.37, 50.83], [1.14, 1.22, 50.13], [-4.78, 2.42, 49.75], [-3.67, 8.39, 49.74], [-1.35, 1.35, 49.33], [-6.3, 3.93, 48.93], [-0.77, 5.49, 48.49], [-4.31, 9.03, 47.68], [-0.36, 2.73, 47.2], [-2.47, 7.2, 46.89], [-2.5, 2.49, 46.43], [1.13, 1.24, 46.41], [-4.77, 2.41, 46.01], [-6.87, 4.5, 45.32], [-0.41, 0.42, 44.86], [-2.51, 2.51, 44.16], [-3.68, 8.4, 43.77], [-4.78, 2.42, 43.75], [-0.08, 2.45, 43.29], [-2.19, 6.91, 42.98], [-7.69, 5.34, 42.5], [-1.79, 4.16, 41.69], [-1.01, 1.01, 41.21], [-5.98, 3.62, 40.9], [1.12, 1.24, 40.44], [-2.5, 2.5, 40.42], [-3.69, 8.41, 40.02], [-1.58, 6.32, 39.33], [-0.97, 3.32, 38.87], [1.14, 1.23, 38.17], [-4.77, 2.42, 37.78], [-3.68, 8.4, 37.76], [-1.29, 1.29, 37.3], [-6.26, 3.91, 36.99], [-0.77, 5.49, 36.51], [-4.33, 9.06, 35.73], [-0.39, 2.77, 35.29], [-2.46, 7.18, 34.76], [-2.46, 2.46, 34.39], [1.1, 1.28, 34.51], [0.03, 7.03, 33.91], [-6.87, 4.69, 33.45], [-0.53, 0.53, 33.07], [-2.54, 2.54, 32.1], [-3.68, 8.4, 32.03], [-4.82, 2.47, 31.64], [-0.08, 2.38, 31.38], [-2.16, 6.88, 32.07], [-8.0, 5.37, 30.77]], "largest_force_eV_per_A": 0.015}, "run_times": ["structure search with the learned potential PET-MAD and D3 (175 atoms): 389 s on 16 vCPUs (AMD EPYC).", "r²SCAN+rVV10 potentials and edges of a bulk crystal in our DFT code, 2 runs (7 to 28 atoms): 9 s each on 16 vCPUs (AMD EPYC, Intel Xeon).", "HSE06 band edges of a bulk crystal in our DFT code (7 atoms): 7 s on 16 vCPUs (AMD EPYC).", "HSE06 band edges of a bulk crystal in our DFT code (28 atoms): 7 s on 60 vCPUs (AMD EPYC).", "r²SCAN+rVV10 relaxation of a slab in our DFT code, 3 runs (63 to 175 atoms): 104 to 1,654 s each on 16 vCPUs (Intel Xeon).", "r²SCAN+rVV10 single point of a slab in our DFT code, 3 runs (63 to 175 atoms): 46 to 557 s each on 16 vCPUs (Intel Xeon)."]}